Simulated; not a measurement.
{"material": "Pbcn Mo₂C(010) on Pbam Bi₂Al₄O₉(001)", "family": "metals on semiconductors and insulators", "design": {"substrate": "Bi2Al4O9", "film": "Mo2C", "fit": 1}, "method": "One abrupt interface between two stoichiometric slabs in vacuum, at 0 K, with the film strained to the substrate. Indices are on the axes of each space group's standard setting. Each crystal was relaxed beforehand in r²SCAN+rVV10 in VASP. The learned potential PET-MAD ranked its faces and endings, and with D3 chose the arrangement, and but for magnetic metals and some other magnets set the film's thinning and inner displacements and each slab's far face, which DFT holds as they are. r²SCAN+rVV10 in our DFT code (PAW, 480 eV, dipole correction) relaxed up to 6 Å on each side of the interface, and the same atoms of each slab alone, for up to three pairs of endings. The values are those of the pair whose joined cell has the lowest energy in that DFT, once their unlike far faces are allowed for. The joined cells have the same atoms, and what one far face costs more than another is taken from single points of the same method, on slabs as wide as one repeat of the ending, which have those far faces, as the potential relaxed them, under the same top. Band edges are those of the unstrained bulk crystals in HSE06, plus any spin–orbit shift, lined up by the atoms' potentials in each slab's middle, and followed to the interface along any field there. The spin–orbit shifts of Bi₂Al₄O₉ are HSE06's own, on that build. They're how far the whole zone's edges move, against the mean potential, when the coupling is turned on.", "check_against_measurements": {"summary": "The barriers were compared with published measurements on 249 pairs, whatever face was measured and with a pair's two barriers related by its measured gap, and were 0.45 eV off for electrons and 0.53 for holes (root mean square), with the largest misses on wide gaps. Their differences between two substrates under one metal beat predicting none, though for electrons only narrowly without the gaps of over 5 eV, but those between two metals on one substrate didn't: they were 0.44 eV off against 0.38, though 70% of those measured at 0.2 eV or more had the right sign. The works were compared with those of 62 pairs, mostly from liquid drops on ceramics or glass and then raised by 28% (the median by which the solid metals' calculated surface energies exceed their liquids' measured surface tensions), and were 0.76 J/m² too high on average, most of all on nitrides, SiC and diamond, and their differences were worse than predicting none (1.04 against 0.54 J/m²). The dipole is unchecked. Where two metals' barriers were calculated to differ by 0.65 eV or more, the measured difference was typically a third of that, so a ranking of metals is the calculation's, and may not hold in real contacts. The 25 electron barriers that were calculated at 0.6 eV or less, with 1.5 eV or more for holes, were 0.5 eV too low on average. About a fifth of the library was added after this comparison: most of its magnets, ordered alloys and semimetals, every crystal of over 24 atoms, and those with Pr, Nd or a noble gas. Eleven electron barriers with those metals, seven of them Cr's, were then 0.77 eV off, or 0.43 without Cr on BN, which was 2.2 eV too low. Three more were stopped unfinished.", "properties": {"electron barrier": {"bar": "missed, with an error in a change of substrate of 0.63 eV, against a bar of 0.40 and 1.31 for predicting no change", "least_change_taken_as_resolved": "0.65 eV"}, "hole barrier": {"bar": "missed, with an error in a change of substrate of 0.80 eV, against a bar of 0.40 and 1.71 for predicting no change", "least_change_taken_as_resolved": "0.8 eV"}}, "failed": {"a barrier's change between two metals on one substrate": "an error of 0.44 eV, against a bar of 0.40 and 0.38 for predicting no change", "work of separation": "an error in a change of 1.04 J/m², against a bar of 0.45 and 0.54 for predicting no change"}}, "known_limit": "Against measurements of liquid metals on crystals with a gap, this method's works of separation did worse than predicting no change. They are those of ideal, clean faces, and can be many times the measured ones, above all on diamond, SiC and nitrides.", "warnings": ["Only those faces of Bi₂Al₄O₉ that have small cells were tried, so it may have one of lower energy.", "Nothing tests how far the two crystals would react in time, or whether this interface could be grown. Other faces, endings or oxygen contents can give very different values."], "caution": "Some of these results are doubtful; see the notes after them.", "substrate": {"formula": "Bi2Al4O9", "space_group": "Pbam", "lattice_lengths_A": [7.695, 8.102, 5.677], "face": "(001)", "cells_in_the_ending": 1, "outer_planes_before_relaxing": "Bi₂O₂, Al₂O₄ at 1.4 Å, Al₄O₆ at 2.8 Å (the cut goes through a plane of Bi₄O₄, and leaves it partly filled, with Bi₂O₂)", "on_the_relaxed_bare_face": "each element's outermost atom lies at a depth of 0.0 Å for O, 0.1 Å for Bi and 1.6 Å for Al", "hse06_gap_eV": 3.81, "r2scan_rvv10_gap_without_spin_orbit_coupling_eV": 3.17, "spin_orbit_coupling_included": true, "bare_ionisation_energy_eV": 5.96, "bare_electron_affinity_eV": 2.14}, "film": {"formula": "Mo2C", "space_group": "Pbcn", "lattice_lengths_A": [4.721, 6.046, 5.207], "face": "(010)", "cells_in_the_ending": 1, "outer_planes_before_relaxing": "Mo₂C, Mo₂C at 1.5 Å", "on_the_relaxed_bare_face": "each element's outermost atom lies at a depth of 0.0 Å for C and 0.3 Å for Mo", "note": "The lattice lengths are the unstrained crystal's, and the bare levels the strained film's.", "bare_work_function_eV": 4.1}, "fit": "5 cells of Mo₂C(010) on 2 of Bi₂Al₄O₉(001), with [10-2] along [110], in 124.7 Å² and 360 atoms; the film is strained by +4.0% and −2.5% in the plane and −0.9% along its normal", "values": {"electron_barrier_eV": 1.19, "hole_barrier_eV": 2.62, "work_of_separation_J_per_m2": 1.38, "shortest_distance_across_A": 1.91, "interface_dipole_eV": 0.76}, "standard_errors": {}, "definitions": {"electron_barrier_eV": "The substrate's conduction edge less the Fermi level.", "hole_barrier_eV": "The Fermi level less the substrate's valence edge.", "work_of_separation_J_per_m2": "The energy to part the interface into two relaxed slabs, with the film still strained.", "shortest_distance_across_A": "The shortest distance between an atom of the substrate and one of the film.", "interface_dipole_eV": "How far joining raises the film's levels against the substrate's, from where a common vacuum level puts them."}, "search": ["the learned potential PET-MAD, with D3's dispersion, relaxed 32 placings of 2 pairs of endings, and has a work of separation of 1.41 J/m² for this one", "Bi₂Al₄O₉ ends, before relaxing and in one cell of its face, in Bi₂O₂, Al₂O₄ at 1.4 Å, Al₄O₆ at 2.8 Å (the cut goes through a plane of Bi₄O₄, and leaves it partly filled, with Bi₂O₂)", "Mo₂C ends, before relaxing and in one cell of its face, in Mo₂C, Mo₂C at 1.5 Å"], "other_endings": ["in the same DFT with Mo₂C ending in another arrangement of the same planes, which ranks 0.16 J/m² behind: electron barrier 1.25 eV, hole barrier 2.56 eV, dipole +0.95 eV and work of separation 1.43 J/m², with a bare work function of 4.34 eV for Mo₂C and Mo–O nearest across (its joined cell's furthest atom, of Bi, moved 1.69 Å; less sure, for a rearranged joined cell and the start of a reaction or of mixing)"], "bonding": "shortest distance across 1.91 Å (Mo–O, the film's atom first); contacts within 1.17 times their covalent radii and 0.7 Å of both atoms' shortest: Mo–O 4.0 per nm² at 1.91–2.08 Å, C–Bi 0.8 per nm² at 2.48 Å, Mo–Bi 3.2 per nm² at 2.92–3.19 Å", "structure": {"cell_A": [[7.695, 8.102, 0.0], [-7.695, 8.102, 0.0], [0.0, 0.0, 50.4]], "symbols": "Bi Bi O O O O O O Al Al Al Al Al Al O O O O O O Al Al O O O O Bi Bi Bi Bi O O O O O O O O Al Al Al Al Al Al O O O O O O Al Al O O O O Bi Bi Bi Bi O O O O O O O O Al Al Al Al Al Al O O O O O O Al Al O O O O Bi Bi Bi Bi O O O O O O O O Al Al Al Al Al Al O O O O O O Al Al O O O O Bi Bi O O Bi Bi O O O O O O Al Al Al Al Al Al O O O O O O Al Al O O O O Bi Bi Bi Bi O O O O O O O O Al Al Al Al Al Al O O O O O O Al Al O O O O Bi Bi Bi Bi O O O O O O O O Al Al Al Al Al Al O O O O O O Al Al O O O O Bi Bi Bi Bi O O O O O O O O Al Al Al Al Al Al O O O O O O Al Al O O O O Bi Bi O O C Mo Mo Mo Mo C C Mo Mo Mo Mo C C Mo Mo Mo Mo C C Mo Mo Mo Mo C C Mo Mo Mo Mo C C Mo Mo Mo Mo C C Mo Mo Mo Mo C C Mo Mo Mo Mo C C Mo Mo Mo Mo C C Mo Mo Mo Mo C C Mo Mo Mo Mo C C Mo Mo Mo Mo C C Mo Mo Mo Mo C C Mo Mo Mo Mo C C Mo Mo Mo Mo C C Mo Mo Mo Mo C C Mo Mo Mo Mo C C Mo Mo Mo Mo C C Mo Mo Mo Mo C C Mo Mo Mo Mo C", "substrate_atoms": 240, "positions_from_the_learned_potential_A": [[-1.02, 13.75, 7.81], [-2.82, 9.7, 7.81], [6.65, 7.71, 7.69], [-2.8, 11.76, 7.69], [-1.13, 9.82, 9.11], [0.59, 6.31, 9.08], [4.98, 5.76, 9.11], [-4.44, 10.35, 9.08], [7.45, 8.13, 9.25], [-3.6, 12.18, 9.25], [-1.06, 10.85, 10.58], [1.17, 5.35, 10.47], [-5.02, 9.4, 10.47], [4.91, 6.8, 10.58], [0.11, 4.0, 10.72], [-3.96, 8.05, 10.72], [6.52, 7.49, 10.65], [-6.7, 8.82, 10.38], [2.84, 4.77, 10.38], [-2.67, 11.53, 10.65], [0.0, 0.01, 11.91], [3.84, 4.06, 11.91], [1.03, 6.47, 11.88], [-0.93, 9.78, 11.99], [-4.88, 10.52, 11.87], [4.78, 5.73, 11.99], [-1.28, 13.49, 13.36], [1.28, 2.71, 13.36], [2.56, 6.76, 13.36], [-2.56, 9.44, 13.36], [6.59, 7.55, 13.36], [-6.59, 8.66, 13.36], [2.75, 4.61, 13.36], [-2.75, 11.6, 13.36], [-0.97, 9.77, 14.78], [0.97, 6.43, 14.78], [4.82, 5.72, 14.78], [-4.82, 10.48, 14.78], [0.0, 0.0, 14.84], [3.85, 4.05, 14.84], [-1.14, 10.84, 16.2], [1.14, 5.36, 16.2], [-4.99, 9.41, 16.2], [4.99, 6.79, 16.2], [0.0, 4.05, 16.2], [-3.85, 8.1, 16.2], [6.64, 7.4, 16.2], [-6.64, 8.81, 16.2], [2.79, 4.76, 16.2], [-2.79, 11.45, 16.2], [0.0, 0.0, 17.56], [3.85, 4.05, 17.56], [0.97, 6.43, 17.62], [-0.97, 9.77, 17.62], [-4.82, 10.48, 17.62], [4.82, 5.72, 17.62], [-1.28, 13.49, 19.04], [1.28, 2.71, 19.04], [2.56, 6.76, 19.04], [-2.56, 9.44, 19.04], [6.59, 7.55, 19.04], [-6.59, 8.66, 19.04], [2.75, 4.61, 19.04], [-2.75, 11.6, 19.04], [-0.97, 9.77, 20.46], [0.97, 6.43, 20.46], [4.82, 5.72, 20.46], [-4.82, 10.48, 20.46], [0.0, 0.0, 20.52], [3.85, 4.05, 20.52], [-1.14, 10.84, 21.88], [1.14, 5.36, 21.88], [-4.99, 9.41, 21.88], [4.99, 6.79, 21.88], [0.0, 4.05, 21.88], [-3.85, 8.1, 21.88], [6.64, 7.4, 21.88], [-6.64, 8.81, 21.88], [2.79, 4.76, 21.88], [-2.79, 11.45, 21.88], [0.0, 0.0, 23.24], [3.85, 4.05, 23.24], [0.97, 6.43, 23.29], [-0.97, 9.77, 23.29], [-4.82, 10.48, 23.29], [4.82, 5.72, 23.29], [-1.3, 13.47, 24.69], [1.3, 2.71, 24.7], [2.53, 6.74, 24.75], [-2.56, 9.43, 24.69], [6.57, 7.54, 24.71], [-6.62, 8.66, 24.71], [2.76, 4.61, 24.73], [-2.75, 11.59, 24.73], [-0.97, 9.78, 26.13], [0.93, 6.36, 26.17], [4.86, 5.67, 26.21], [-4.78, 10.49, 26.09], [7.65, 8.09, 26.15], [3.84, 4.05, 26.22], [-1.17, 10.77, 27.59], [1.11, 5.4, 27.69], [-4.92, 9.4, 27.47], [5.01, 6.72, 27.65], [0.08, 3.91, 27.78], [-3.81, 8.06, 27.38], [6.65, 7.38, 27.61], [-6.57, 8.79, 27.42], [2.74, 4.7, 27.62], [-2.78, 11.43, 27.64], [-7.55, 8.09, 28.77], [-3.84, 12.11, 28.94], [0.92, 6.42, 29.07], [-0.75, 9.76, 28.97], [-4.9, 10.46, 28.91], [4.68, 5.7, 29.1], [0.85, 2.82, 29.81], [3.4, 7.13, 30.41], [-6.63, 8.64, 30.29], [-4.01, 11.8, 30.85], [-1.02, 5.65, 7.81], [4.87, 9.7, 7.81], [-1.05, 7.71, 7.69], [-2.8, 3.66, 7.69], [-1.13, 1.71, 9.11], [0.59, 14.41, 9.08], [-2.72, 5.76, 9.11], [3.26, 10.35, 9.08], [-0.25, 8.13, 9.25], [-3.6, 4.07, 9.25], [-1.06, 2.75, 10.58], [1.17, 13.45, 10.47], [2.68, 9.4, 10.47], [-2.78, 6.8, 10.58], [0.11, 12.1, 10.72], [3.73, 8.05, 10.72], [-1.18, 7.49, 10.65], [1.0, 8.82, 10.38], [2.84, 12.87, 10.38], [-2.67, 3.43, 10.65], [0.0, 8.11, 11.91], [-3.85, 4.06, 11.91], [1.03, 14.57, 11.88], [-0.93, 1.68, 11.99], [2.82, 10.52, 11.87], [-2.92, 5.73, 11.99], [-1.28, 5.39, 13.36], [1.28, 10.82, 13.36], [-5.13, 6.76, 13.36], [5.13, 9.44, 13.36], [-1.1, 7.55, 13.36], [1.1, 8.66, 13.36], [2.75, 12.71, 13.36], [-2.75, 3.5, 13.36], [-0.97, 1.67, 14.78], [0.97, 14.53, 14.78], [-2.87, 5.72, 14.78], [2.87, 10.48, 14.78], [0.0, 8.1, 14.84], [-3.85, 4.05, 14.84], [-1.14, 2.74, 16.2], [1.14, 13.47, 16.2], [2.7, 9.41, 16.2], [-2.7, 6.79, 16.2], [0.0, 12.15, 16.2], [3.85, 8.1, 16.2], [-1.06, 7.4, 16.2], [1.06, 8.81, 16.2], [2.79, 12.86, 16.2], [-2.79, 3.34, 16.2], [0.0, 8.1, 17.56], [-3.85, 4.05, 17.56], [0.97, 14.53, 17.62], [-0.97, 1.67, 17.62], [2.87, 10.48, 17.62], [-2.87, 5.72, 17.62], [-1.28, 5.39, 19.04], [1.28, 10.82, 19.04], [-5.13, 6.76, 19.04], [5.13, 9.44, 19.04], [-1.1, 7.55, 19.04], [1.1, 8.66, 19.04], [2.75, 12.71, 19.04], [-2.75, 3.5, 19.04], [-0.97, 1.67, 20.46], [0.97, 14.53, 20.46], [-2.87, 5.72, 20.46], [2.87, 10.48, 20.46], [0.0, 8.1, 20.52], [-3.85, 4.05, 20.52], [-1.14, 2.74, 21.88], [1.14, 13.47, 21.88], [2.7, 9.41, 21.88], [-2.7, 6.79, 21.88], [0.0, 12.15, 21.88], [3.85, 8.1, 21.88], [-1.06, 7.4, 21.88], [1.06, 8.81, 21.88], [2.79, 12.86, 21.88], [-2.79, 3.34, 21.88], [0.0, 8.1, 23.24], [-3.85, 4.05, 23.24], [0.97, 14.53, 23.29], [-0.97, 1.67, 23.29], [2.87, 10.48, 23.29], [-2.87, 5.72, 23.29], [-1.26, 5.38, 24.66], [1.32, 10.8, 24.73], [-5.17, 6.75, 24.74], [5.1, 9.42, 24.67], [-1.09, 7.53, 24.73], [1.1, 8.65, 24.72], [2.77, 12.7, 24.7], [-2.73, 3.48, 24.72], [-1.05, 1.65, 26.17], [0.87, 14.49, 26.11], [-2.77, 5.65, 26.17], [2.94, 10.48, 26.14], [0.01, 8.09, 26.18], [-3.82, 4.05, 26.16], [-1.22, 2.68, 27.61], [1.08, 13.51, 27.58], [2.81, 9.42, 27.58], [-2.64, 6.76, 27.56], [0.07, 12.06, 27.76], [3.94, 8.11, 27.57], [-1.03, 7.45, 27.59], [1.18, 8.77, 27.49], [2.72, 12.9, 27.43], [-2.83, 3.37, 27.67], [0.18, 8.05, 28.84], [3.69, 12.3, 28.83], [1.03, 14.61, 28.97], [-0.78, 1.65, 29.0], [2.78, 10.59, 29.0], [-3.02, 5.79, 29.02], [0.83, 10.99, 29.88], [-4.69, 7.09, 29.96], [0.92, 8.73, 30.42], [2.66, 12.92, 30.24], [-1.26, 5.08, 42.71], [-1.41, 8.91, 42.38], [0.43, 6.12, 42.38], [-0.29, 3.83, 41.2], [-2.22, 6.34, 41.2], [-0.49, 7.52, 41.21], [1.05, 4.28, 39.63], [0.37, 6.29, 39.65], [-1.35, 8.74, 39.64], [-2.13, 6.32, 38.17], [-0.39, 3.86, 38.17], [1.82, 6.71, 38.18], [-1.26, 5.11, 36.65], [-1.43, 8.75, 36.62], [0.43, 6.3, 36.63], [-0.33, 3.89, 35.2], [-2.19, 6.29, 35.16], [-0.51, 7.53, 35.19], [1.13, 4.31, 33.59], [0.37, 6.31, 33.69], [-1.34, 8.71, 33.6], [-2.13, 6.52, 32.35], [-0.56, 3.87, 32.54], [1.83, 6.66, 32.21], [4.9, 8.33, 42.71], [-2.95, 4.05, 42.38], [-1.11, 1.26, 42.38], [5.87, 7.07, 41.2], [3.93, 9.58, 41.2], [-2.03, 2.65, 41.21], [-0.49, 15.62, 39.63], [-1.16, 1.43, 39.65], [-2.89, 3.88, 39.64], [4.03, 9.56, 38.17], [5.77, 7.1, 38.17], [0.28, 1.85, 38.18], [4.91, 8.32, 36.67], [-2.95, 3.89, 36.65], [-1.1, 1.42, 36.65], [5.85, 7.11, 35.2], [3.97, 9.52, 35.24], [-2.03, 2.65, 35.24], [-0.44, 15.63, 33.61], [-1.26, 1.41, 33.71], [-2.86, 3.88, 33.72], [4.15, 9.53, 32.44], [5.71, 6.86, 32.41], [0.09, 2.01, 32.25], [-4.34, 11.57, 42.71], [3.21, 7.29, 42.38], [-2.65, 12.6, 42.38], [-3.37, 10.31, 41.2], [2.39, 4.72, 41.2], [4.13, 5.9, 41.21], [-2.03, 10.76, 39.63], [-2.7, 12.77, 39.65], [3.27, 7.12, 39.64], [2.49, 4.7, 38.17], [-3.47, 10.34, 38.17], [-1.26, 13.19, 38.18], [-4.34, 11.55, 36.66], [3.21, 7.12, 36.66], [-2.64, 12.75, 36.65], [-3.41, 10.34, 35.19], [2.42, 4.68, 35.21], [4.14, 5.89, 35.24], [-2.09, 10.74, 33.58], [-2.74, 12.81, 33.71], [3.25, 7.1, 33.76], [2.72, 4.82, 32.28], [-3.54, 10.3, 32.2], [-1.18, 13.17, 32.14], [-5.88, 6.7, 42.71], [1.67, 2.43, 42.38], [-4.19, 7.74, 42.38], [-4.91, 5.45, 41.2], [-6.84, 7.96, 41.2], [-5.11, 9.14, 41.21], [-3.57, 5.9, 39.63], [-4.24, 7.91, 39.65], [1.73, 2.26, 39.64], [-6.74, 7.94, 38.17], [-5.01, 5.48, 38.17], [-2.8, 8.33, 38.18], [-5.87, 6.71, 36.68], [1.67, 2.24, 36.62], [-4.18, 7.93, 36.61], [-4.92, 5.5, 35.23], [-6.81, 7.93, 35.24], [-5.1, 9.12, 35.13], [-3.63, 5.89, 33.58], [-4.42, 7.9, 33.51], [1.81, 2.29, 33.6], [-6.8, 8.28, 32.23], [2.72, 13.2, 32.21], [-2.88, 8.4, 32.03], [0.28, 9.95, 42.71], [0.13, 13.77, 42.38], [1.97, 10.98, 42.38], [1.25, 8.69, 41.2], [-0.69, 11.2, 41.2], [1.05, 12.38, 41.21], [2.59, 9.14, 39.63], [1.91, 11.15, 39.65], [0.19, 13.6, 39.64], [-0.59, 11.18, 38.17], [1.15, 8.72, 38.17], [3.36, 11.57, 38.18], [0.26, 9.96, 36.68], [0.14, 13.6, 36.63], [1.97, 11.16, 36.64], [1.2, 8.72, 35.27], [-0.65, 11.17, 35.19], [1.07, 12.38, 35.19], [2.56, 9.09, 33.66], [1.9, 11.11, 33.69], [0.36, 13.63, 33.63], [-0.47, 11.36, 32.49], [1.07, 8.54, 32.3], [3.5, 11.37, 32.22]], "relaxed_positions_A": [[-1.02, 13.75, 7.81], [-2.82, 9.7, 7.81], [6.65, 7.71, 7.69], [-2.8, 11.76, 7.69], [-1.13, 9.82, 9.11], [0.59, 6.31, 9.08], [4.98, 5.76, 9.11], [-4.44, 10.35, 9.08], [7.45, 8.13, 9.25], [-3.6, 12.18, 9.25], [-1.06, 10.85, 10.58], [1.17, 5.35, 10.47], [-5.02, 9.4, 10.47], [4.91, 6.8, 10.58], [0.11, 4.0, 10.72], [-3.96, 8.05, 10.72], [6.52, 7.49, 10.65], [-6.7, 8.82, 10.38], [2.84, 4.77, 10.38], [-2.67, 11.53, 10.65], [0.0, 0.01, 11.91], [3.84, 4.06, 11.91], [1.03, 6.47, 11.88], [-0.93, 9.78, 11.99], [-4.88, 10.52, 11.87], [4.78, 5.73, 11.99], [-1.28, 13.49, 13.36], [1.28, 2.71, 13.36], [2.56, 6.76, 13.36], [-2.56, 9.44, 13.36], [6.59, 7.55, 13.36], [-6.59, 8.66, 13.36], [2.75, 4.61, 13.36], [-2.75, 11.6, 13.36], [-0.97, 9.77, 14.78], [0.97, 6.43, 14.78], [4.82, 5.72, 14.78], [-4.82, 10.48, 14.78], [0.0, 0.0, 14.84], [3.85, 4.05, 14.84], [-1.14, 10.84, 16.2], [1.14, 5.36, 16.2], [-4.99, 9.41, 16.2], [4.99, 6.79, 16.2], [0.0, 4.05, 16.2], [-3.85, 8.1, 16.2], [6.64, 7.4, 16.2], [-6.64, 8.81, 16.2], [2.79, 4.76, 16.2], [-2.79, 11.45, 16.2], [0.0, 0.0, 17.56], [3.85, 4.05, 17.56], [0.97, 6.43, 17.62], [-0.97, 9.77, 17.62], [-4.82, 10.48, 17.62], [4.82, 5.72, 17.62], [-1.28, 13.49, 19.04], [1.28, 2.71, 19.04], [2.56, 6.76, 19.04], [-2.56, 9.44, 19.04], [6.59, 7.55, 19.04], [-6.59, 8.66, 19.04], [2.75, 4.61, 19.04], [-2.75, 11.6, 19.04], [-0.97, 9.77, 20.46], [0.97, 6.43, 20.46], [4.82, 5.72, 20.46], [-4.82, 10.48, 20.46], [0.0, 0.0, 20.52], [3.85, 4.05, 20.52], [-1.14, 10.84, 21.88], [1.14, 5.36, 21.88], [-4.99, 9.41, 21.88], [4.99, 6.79, 21.88], [0.0, 4.05, 21.88], [-3.85, 8.1, 21.88], [6.64, 7.4, 21.88], [-6.64, 8.81, 21.88], [2.79, 4.76, 21.88], [-2.79, 11.45, 21.88], [0.0, 0.0, 23.24], [3.85, 4.05, 23.24], [0.97, 6.43, 23.29], [-0.97, 9.77, 23.29], [-4.82, 10.48, 23.29], [4.82, 5.72, 23.29], [-1.3, 13.47, 24.71], [1.3, 2.71, 24.71], [2.52, 6.74, 24.78], [-2.56, 9.43, 24.71], [6.56, 7.54, 24.71], [-6.61, 8.66, 24.7], [2.74, 4.6, 24.73], [-2.75, 11.59, 24.73], [-0.98, 9.77, 26.13], [0.92, 6.37, 26.18], [4.84, 5.66, 26.19], [-4.79, 10.48, 26.1], [7.65, 8.1, 26.15], [3.83, 4.05, 26.22], [-1.18, 10.79, 27.58], [1.09, 5.41, 27.71], [-4.92, 9.4, 27.49], [5.0, 6.73, 27.63], [0.06, 3.92, 27.75], [-3.82, 8.06, 27.36], [6.64, 7.39, 27.6], [-6.57, 8.78, 27.43], [2.72, 4.7, 27.62], [-2.81, 11.41, 27.63], [-7.57, 8.09, 28.78], [-3.85, 12.13, 28.93], [0.87, 6.44, 29.09], [-0.78, 9.8, 28.99], [-4.91, 10.46, 28.92], [4.68, 5.69, 29.05], [0.85, 2.8, 29.83], [3.56, 7.17, 30.5], [-6.62, 8.64, 30.29], [-4.0, 11.79, 30.86], [-1.02, 5.65, 7.81], [4.87, 9.7, 7.81], [-1.05, 7.71, 7.69], [-2.8, 3.66, 7.69], [-1.13, 1.71, 9.11], [0.59, 14.41, 9.08], [-2.72, 5.76, 9.11], [3.26, 10.35, 9.08], [-0.25, 8.13, 9.25], [-3.6, 4.07, 9.25], [-1.06, 2.75, 10.58], [1.17, 13.45, 10.47], [2.68, 9.4, 10.47], [-2.78, 6.8, 10.58], [0.11, 12.1, 10.72], [3.73, 8.05, 10.72], [-1.18, 7.49, 10.65], [1.0, 8.82, 10.38], [2.84, 12.87, 10.38], [-2.67, 3.43, 10.65], [0.0, 8.11, 11.91], [-3.85, 4.06, 11.91], [1.03, 14.57, 11.88], [-0.93, 1.68, 11.99], [2.82, 10.52, 11.87], [-2.92, 5.73, 11.99], [-1.28, 5.39, 13.36], [1.28, 10.82, 13.36], [-5.13, 6.76, 13.36], [5.13, 9.44, 13.36], [-1.1, 7.55, 13.36], [1.1, 8.66, 13.36], [2.75, 12.71, 13.36], [-2.75, 3.5, 13.36], [-0.97, 1.67, 14.78], [0.97, 14.53, 14.78], [-2.87, 5.72, 14.78], [2.87, 10.48, 14.78], [0.0, 8.1, 14.84], [-3.85, 4.05, 14.84], [-1.14, 2.74, 16.2], [1.14, 13.47, 16.2], [2.7, 9.41, 16.2], [-2.7, 6.79, 16.2], [0.0, 12.15, 16.2], [3.85, 8.1, 16.2], [-1.06, 7.4, 16.2], [1.06, 8.81, 16.2], [2.79, 12.86, 16.2], [-2.79, 3.34, 16.2], [0.0, 8.1, 17.56], [-3.85, 4.05, 17.56], [0.97, 14.53, 17.62], [-0.97, 1.67, 17.62], [2.87, 10.48, 17.62], [-2.87, 5.72, 17.62], [-1.28, 5.39, 19.04], [1.28, 10.82, 19.04], [-5.13, 6.76, 19.04], [5.13, 9.44, 19.04], [-1.1, 7.55, 19.04], [1.1, 8.66, 19.04], [2.75, 12.71, 19.04], [-2.75, 3.5, 19.04], [-0.97, 1.67, 20.46], [0.97, 14.53, 20.46], [-2.87, 5.72, 20.46], [2.87, 10.48, 20.46], [0.0, 8.1, 20.52], [-3.85, 4.05, 20.52], [-1.14, 2.74, 21.88], [1.14, 13.47, 21.88], [2.7, 9.41, 21.88], [-2.7, 6.79, 21.88], [0.0, 12.15, 21.88], [3.85, 8.1, 21.88], [-1.06, 7.4, 21.88], [1.06, 8.81, 21.88], [2.79, 12.86, 21.88], [-2.79, 3.34, 21.88], [0.0, 8.1, 23.24], [-3.85, 4.05, 23.24], [0.97, 14.53, 23.29], [-0.97, 1.67, 23.29], [2.87, 10.48, 23.29], [-2.87, 5.72, 23.29], [-1.26, 5.38, 24.68], [1.32, 10.8, 24.75], [-5.16, 6.75, 24.75], [5.1, 9.42, 24.69], [-1.1, 7.54, 24.72], [1.1, 8.65, 24.72], [2.76, 12.71, 24.7], [-2.73, 3.49, 24.71], [-1.04, 1.66, 26.16], [0.89, 14.51, 26.1], [-2.79, 5.67, 26.16], [2.93, 10.48, 26.14], [0.0, 8.1, 26.19], [-3.83, 4.06, 26.16], [-1.22, 2.69, 27.6], [1.07, 13.5, 27.56], [2.82, 9.42, 27.58], [-2.64, 6.77, 27.57], [0.02, 12.09, 27.6], [3.94, 8.11, 27.45], [-1.05, 7.48, 27.59], [1.17, 8.78, 27.5], [2.72, 12.89, 27.43], [-2.82, 3.39, 27.64], [0.17, 8.07, 28.85], [3.7, 12.29, 28.82], [1.0, 14.59, 28.96], [-0.79, 1.66, 28.99], [2.84, 10.57, 29.0], [-3.01, 5.78, 29.01], [0.87, 10.97, 29.9], [-4.73, 7.04, 29.98], [0.93, 8.78, 30.41], [2.66, 12.9, 30.24], [-1.24, 5.07, 42.73], [-1.4, 8.9, 42.4], [0.45, 6.11, 42.4], [-0.27, 3.82, 41.22], [-2.21, 6.33, 41.22], [-0.47, 7.51, 41.23], [1.07, 4.26, 39.65], [0.39, 6.28, 39.67], [-1.33, 8.73, 39.66], [-2.11, 6.31, 38.19], [-0.38, 3.85, 38.19], [1.84, 6.7, 38.2], [-1.26, 5.09, 36.67], [-1.39, 8.71, 36.67], [0.42, 6.31, 36.68], [-0.29, 3.87, 35.23], [-2.2, 6.29, 35.17], [-0.49, 7.52, 35.16], [1.15, 4.29, 33.62], [0.4, 6.29, 33.66], [-1.31, 8.72, 33.61], [-2.13, 6.51, 32.38], [-0.51, 3.83, 32.53], [1.85, 6.64, 32.21], [4.91, 8.31, 42.73], [-2.94, 4.04, 42.4], [-1.09, 1.25, 42.4], [5.88, 7.06, 41.22], [3.95, 9.57, 41.22], [-2.01, 2.64, 41.23], [-0.47, 15.61, 39.65], [-1.15, 1.42, 39.67], [-2.87, 3.87, 39.66], [4.05, 9.55, 38.19], [5.78, 7.09, 38.19], [0.3, 1.84, 38.2], [4.93, 8.31, 36.68], [-2.92, 3.85, 36.68], [-1.1, 1.44, 36.69], [5.88, 7.1, 35.21], [3.96, 9.53, 35.26], [-2.02, 2.65, 35.21], [-0.41, 15.62, 33.62], [-1.21, 1.4, 33.7], [-2.82, 3.87, 33.67], [4.14, 9.52, 32.44], [5.71, 6.87, 32.44], [0.16, 1.98, 32.27], [-4.32, 11.56, 42.73], [3.22, 7.28, 42.4], [-2.63, 12.59, 42.4], [-3.35, 10.3, 41.22], [2.41, 4.71, 41.22], [4.14, 5.88, 41.23], [-2.01, 10.75, 39.65], [-2.69, 12.76, 39.67], [3.28, 7.11, 39.66], [2.51, 4.69, 38.19], [-3.45, 10.33, 38.19], [-1.24, 13.18, 38.2], [-4.32, 11.55, 36.68], [3.24, 7.1, 36.71], [-2.64, 12.77, 36.69], [-3.4, 10.34, 35.2], [2.44, 4.69, 35.23], [4.16, 5.89, 35.23], [-2.08, 10.74, 33.62], [-2.7, 12.81, 33.72], [3.26, 7.09, 33.76], [2.72, 4.81, 32.3], [-3.51, 10.3, 32.22], [-1.18, 13.19, 32.17], [-5.86, 6.69, 42.73], [1.68, 2.42, 42.4], [-4.17, 7.73, 42.4], [-4.89, 5.44, 41.22], [-6.83, 7.95, 41.22], [-5.09, 9.13, 41.23], [-3.55, 5.89, 39.65], [-4.23, 7.9, 39.67], [1.74, 2.25, 39.66], [-6.73, 7.93, 38.19], [-4.99, 5.47, 38.19], [-2.78, 8.32, 38.2], [-5.85, 6.7, 36.69], [1.7, 2.22, 36.67], [-4.17, 7.92, 36.66], [-4.89, 5.5, 35.23], [-6.8, 7.91, 35.25], [-5.08, 9.11, 35.14], [-3.61, 5.89, 33.58], [-4.4, 7.9, 33.52], [1.8, 2.27, 33.64], [-6.73, 8.23, 32.26], [2.73, 13.22, 32.24], [-2.85, 8.41, 32.09], [0.3, 9.94, 42.73], [0.14, 13.76, 42.4], [1.98, 10.97, 42.4], [1.27, 8.68, 41.22], [-0.67, 11.19, 41.22], [1.07, 12.37, 41.23], [2.61, 9.13, 39.65], [1.93, 11.14, 39.67], [0.21, 13.59, 39.66], [-0.57, 11.17, 38.19], [1.16, 8.71, 38.19], [3.38, 11.56, 38.2], [0.29, 9.94, 36.68], [0.16, 13.58, 36.67], [1.97, 11.17, 36.69], [1.22, 8.7, 35.26], [-0.65, 11.15, 35.21], [1.08, 12.37, 35.17], [2.57, 9.1, 33.69], [1.89, 11.12, 33.64], [0.37, 13.63, 33.62], [-0.46, 11.35, 32.52], [1.13, 8.53, 32.29], [3.5, 11.35, 32.22]], "largest_force_eV_per_A": 0.071}, "notes_on_the_results": {"warnings": ["Bi₂Al₄O₉'s bare levels, and so the dipole, are those of its partly filled plane, and may be far from a real surface's. So may the line-up, where the crystals hardly bond.", "The joined cell has rearranged, moving an atom of O in Bi₂Al₄O₉ by 1.4 Å, and another search could end elsewhere.", "The crystals have begun to react or mix, and the values include that. These atoms have lost at least half of their shortest bonds to their own crystal, and are bonded to the other: 1 Bi of Bi₂Al₄O₉ (from O to C) and 1 O of Bi₂Al₄O₉ (from Bi to Mo).", "The comparison with measurements ranked the pairs of endings by their works of separation less the learned potential's costs of cutting their faces, and wasn't repeated with this ranking.", "The comparison with measurements had no search of the whole zone, and took every spin–orbit shift from r²SCAN, so it doesn't test how the edges of Bi₂Al₄O₉ are found here."]}, "run_times": ["structure search with the learned potential PET-MAD and D3 (360 atoms): 1,320 s on 16 vCPUs (AMD EPYC).", "r²SCAN+rVV10 potentials and edges of a bulk crystal in our DFT code (30 atoms): 7 s on 16 vCPUs (AMD EPYC).", "HSE06 band edges of a bulk crystal in our DFT code (30 atoms): 16 s on 60 vCPUs (AMD EPYC).", "r²SCAN+rVV10 relaxation of a slab in our DFT code, 6 runs (120 to 360 atoms): 240 to 3,790 s each on 16 vCPUs (Intel Xeon).", "r²SCAN+rVV10 single point of a slab in our DFT code, 5 runs (120 to 360 atoms): 64 to 917 s each on 16 vCPUs (Intel Xeon).", "r²SCAN+rVV10 single points of two or three slabs that differ in their far faces, for the ranking, in our DFT code (24 to 36 atoms): 140 s on 16 vCPUs (Intel Xeon).", "HSE06 band edges of Bi₂Al₄O₉, at listed points and over the zone, in our DFT code (30 atoms): 19 s on 16 vCPUs (AMD EPYC).", "HSE06 band edges of Bi₂Al₄O₉ over the zone, without and with spin–orbit coupling, each started from r²SCAN, in our DFT code (30 atoms): 317 s on 16 vCPUs (Intel Xeon)."]}